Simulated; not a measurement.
{"series": "Adsorption of OH on bixbyite In₂O₃(111)", "what_changes": "how the surface is ended", "about": "These values are gathered from the members' own records, and the series may have further members that aren't given here. A pair of members is compared in the methods that have both. The methods disagree on it if two put it in opposite orders, each by more than any stated margin, and it's otherwise too close to tell if one is within that margin. Signs are counted likewise. A percentage is null where the mean size is within the margin. Agreement between methods doesn't show that they're right.", "quantities": [{"quantity": "adsorption energy, in eV", "methods_and_checks": ["Plane-wave PAW DFT, with one adsorbate in a periodic slab's cell. A learned potential proposed the poses, r²SCAN+rVV10 relaxed the best, and the other functionals took its lowest structure, which they relaxed again on metals and left as it was elsewhere, so another form may be lower in them. Each value is for the lowest structure found in which the adsorbate stays whole, counted from the clean slab and the free adsorbate, and is negative for binding. A member that reacted in every start, or in effect in its lowest structure, is missing. Reactions weren't searched for and no barrier was calculated, so a member with no remark on a lower product may be only metastable too. Members can also differ in their cell, as each one's coverage shows, and unlike surfaces in their slab's thickness and in how fully they're ended."], "members": [{"member": "bare bixbyite In₂O₃(111)", "note": "0.6 per nm²; O bonded to the surface's In at 2.23 Å; its class is unchecked against measurements", "r²SCAN+rVV10": -1.84, "rev-vdW-DF2": -1.8, "RPBE-D3": -1.54, "HSE06-D3": -1.57, "ωB97M-V": -1.69}, {"member": "fluorinated bixbyite In₂O₃(111), with 3.4 bridging F per nm²", "note": "0.6 per nm²; O bonded to the surface's In at 2.27 Å; its class is unchecked against measurements", "r²SCAN+rVV10": -1.3, "rev-vdW-DF2": -1.37, "RPBE-D3": -1.11, "HSE06-D3": -0.95, "ωB97M-V": -0.92}, {"member": "fluorinated bixbyite In₂O₃(111), with 10.1 F per nm²", "note": "0.6 per nm²; O bonded to the surface's In at 2.22 Å, hydrogen-bonded, with 1 In–O bond of the slab opened; its class is unchecked against measurements", "r²SCAN+rVV10": -1.22, "rev-vdW-DF2": -1.09, "RPBE-D3": -0.89, "HSE06-D3": -1.05, "ωB97M-V": -1.14}, {"member": "hydroxylated bixbyite In₂O₃(111), with 3.4 bridging OH per nm²", "note": "0.6 per nm²; O bonded to the surface's In at 2.21 Å, hydrogen-bonded, with 2 In–O bonds of the slab opened; its class is unchecked against measurements", "r²SCAN+rVV10": -1.27, "rev-vdW-DF2": -1.31, "RPBE-D3": -1.06, "HSE06-D3": -0.99, "ωB97M-V": -0.91}], "agreement": {"margin": 0.05, "all methods": {"on_each_member's_sign": {"agree": 4, "disagree": 0}, "on_each_pair's_order": {"agree": 3, "disagree": 2, "too_close_to_tell": 1}}, "rev-vdW-DF2 against r²SCAN+rVV10": {"on_each_member's_sign": {"agree": 4, "disagree": 0}, "on_each_pair's_order": {"agree": 4, "disagree": 0, "too_close_to_tell": 2}, "mean_difference": 0.015, "mean_absolute_difference_as_percent_of_the_mean_size": 5.0, "mean_absolute_difference_in_changes_between_members_as_percent_of_their_mean_size": 36.0}, "RPBE-D3 against r²SCAN+rVV10": {"on_each_member's_sign": {"agree": 4, "disagree": 0}, "on_each_pair's_order": {"agree": 4, "disagree": 0, "too_close_to_tell": 2}, "mean_difference": 0.257, "mean_absolute_difference_as_percent_of_the_mean_size": 18.3, "mean_absolute_difference_in_changes_between_members_as_percent_of_their_mean_size": 27.0}, "HSE06-D3 against r²SCAN+rVV10": {"on_each_member's_sign": {"agree": 4, "disagree": 0}, "on_each_pair's_order": {"agree": 3, "disagree": 1, "too_close_to_tell": 2}, "mean_difference": 0.268, "mean_absolute_difference_as_percent_of_the_mean_size": 19.0, "mean_absolute_difference_in_changes_between_members_as_percent_of_their_mean_size": 29.1}, "ωB97M-V against r²SCAN+rVV10": {"on_each_member's_sign": {"agree": 4, "disagree": 0}, "on_each_pair's_order": {"agree": 3, "disagree": 1, "too_close_to_tell": 2}, "mean_difference": 0.243, "mean_absolute_difference_as_percent_of_the_mean_size": 17.2, "mean_absolute_difference_in_changes_between_members_as_percent_of_their_mean_size": 58.7}}}]}